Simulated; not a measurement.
{"property": "local vibrational modes of a defect", "host": "α-quartz SiO₂", "formula": "SiO2", "defect": "Al on a site of Si paired with S on a site of O", "symbol": "Al_Si–S_O", "charge": "+2", "space_group_of_the_host": "P3_221", "series": ["Local modes of Al on a site of Si paired with another defect, in α-quartz SiO₂", "Local modes of Al_Si–S_O in α-quartz SiO₂, by charge", "Local modes of Al_Si–S_O(+2) across hosts"], "method": "Every value is calculated by DFT, and not measured, in the plane-wave PAW program VASP 6.6.1, and is in the meta-GGA r²SCAN unless it's under another method's name. The cell has 72 sites, on the lattice of r²SCAN in our DFT code, with one mean-value k-point, a cutoff of 500 eV and the PAW files Al, O_GW_new, S_GW and Si. Its charge has a uniform background, and its forces no correction for that. Each run began with a rough one in PBEsol, from neutral atoms, whose mismatch in charge can set off a BRMIX warning there. The form and spin that it starts from were the lowest at this charge in HSE06, in a search of many sites, shapes and spins in our DFT code, on an earlier build, in which this charge is stable for some Fermi levels. That leaves out states whose carrier spreads into the host's bands. Such a search misses a lower form in about 4% of cases. r²SCAN relaxed that start, and moved the light atom (Al#1) by ±0.02 Å along three axes. The other force constants began as the perfect supercell's in r²SCAN, with guessed springs for new bonds. Those that a local mode needs were then calculated, by further moves along it, until at least 95% of it lay along calculated moves. That analysis is by our own code. To compare methods, the screened hybrid HSE06 and the GGAs PBEsol and RPBE were each set to relax the defect in that cell, and to move one light atom there along its stiffest axis. All keep that one lattice. Each method's own would change its values. There is no dispersion term, spin–orbit coupling, temperature or zero-point expansion of the lattice.", "lab_check": "For modes of heavier atoms, r²SCAN passed a check against 45 measured lines in semiconductors, with none in an oxide. It found no mode for one. Its harmonic values of the rest were 2.0% off on average and 9% at worst, and its changes between defects in one host were 8% off, with the right sign in 269 of the 270 that were over 3%. HSE06 was about 2% off, and PBEsol and RPBE 3 to 4% too low. Over both H and heavier atoms, 45 isotope shifts were 4.6% off. Most of the measured lines were read in abstracts, reviews and tables, and no mode in a gap of the host's bands was among them.", "known_error": "In 95 defects in oxides, nitrides and other crystals with wide gaps, a cell of about twice this size changed local modes by 0.5% on average and 2.6% at most, but for one that relaxed otherwise. A 2×2×2 k-mesh changed those of about 120 defects by 0.2% on average and 3% at most. Harder PAW files at 950 eV changed 115 defects' modes by 0.5% on average and 7% at most. Moving every atom changed three defects' by at most 0.2%. A mode near a band's edge can count as local in one cell and not in another, and one can be missed if it's weakly localised, above all in a gap, or if it lies mostly on a displaced neighbour. Under 1,000 cm⁻¹ HSE06's values, which come from its forces, are now and then rough. ", "definitions": "A local mode here lies outside the perfect crystal's phonon bands (over 1% above their top, or in a gap and 2.5% clear of them), and has at least 30% of its kinetic energy on the light atoms and their neighbours. The defect's other atoms may have modes of their own, which are given apart, and only where they were calculated and lie over 2% above the bands. The point group is that of the atoms within about 3 Å of the defect, to 0.05 Å. Modes that it makes degenerate are given as one, at their mean, since the cell's shape and its k-points can split them, and can lower the point group too. Wavenumbers are harmonic unless they're called anharmonic, and are for each element's commonest isotope. Whether a mode shows in infrared absorption or Raman scattering isn't calculated. A light atom's force constants and own wavenumbers are with every other atom held, along its three principal axes, and aren't lines of a spectrum. Its quartiles are those of the wavenumbers among which its kinetic energy along that axis is shared once all atoms move. Inside the host's bands these are rough, since they rest mostly on the perfect crystal's force constants, and are no sharp lines. A small v is a vacancy.", "structure_in_r²SCAN": {"shape": "One Al lies between the sites, with 4 O at 1.68 to 1.95 Å and 1 Si at 2.62 Å. One S lies 0.94 Å from a 2-fold site of O, with 1 O at 1.59 Å and 1 Si at 2.33 Å. A 4-fold site of Si is empty, 2.04 Å from the Al and 1.53 Å from the S. Those two atoms are 3.51 Å apart.", "point_group": "C1", "atoms_Å": {"Al#1": "0.000 0.000 0.000", "O#2": "0.995 -1.342 0.141", "O#3": "-1.167 -0.156 -1.219", "O#4": "0.735 1.740 0.193", "O#5": "-0.923 0.760 1.535", "Si#6": "-0.588 2.328 1.056", "O#7": "-1.470 -2.862 0.102", "S#8": "-1.310 -2.897 -1.480"}, "largest_force_left_eV/Å": 0.009}, "electrons_in_r²SCAN": {"net_spin_μB": 1, "moments_in_the_atoms'_spheres_μB": {"O#7": 0.15, "S#8": 0.47}, "least_gap_within_one_spin_at_the_k_point_eV": 2.13, "energies_of_other_net_spins_above_it_unrelaxed_eV": {"3 μB": 4.0}}, "top_of_the_host's_phonon_bands_in_r²SCAN": "1226 cm⁻¹, from the force constants of a perfect cell of 144 sites. Those lack the long-range field of the longest longitudinal optical waves, which may lie higher, or in a gap. Without that field a gap among the optical bands can also close, and a mode in it then isn't listed.", "local_modes": "In r²SCAN none was found about Al#1, whose motion is shared among the host's own modes, or only weakly localised.", "light_atoms_in_r²SCAN": [{"atom": "Al#1", "neighbours_Å": {"O#2": 1.676, "O#3": 1.695, "O#4": 1.899, "O#5": 1.946, "Si#6": 2.623}, "principal_axes": [{"axis": "0.70 -0.64 0.31", "force_constant_eV/Å²": 42.8, "own_wavenumber_cm⁻¹": 657, "quartiles_cm⁻¹": [310, 610, 770]}, {"axis": "0.33 0.68 0.65", "force_constant_eV/Å²": 27.9, "own_wavenumber_cm⁻¹": 530, "quartiles_cm⁻¹": [270, 490, 640]}, {"axis": "0.63 0.35 -0.69", "force_constant_eV/Å²": 8.2, "own_wavenumber_cm⁻¹": 288, "quartiles_cm⁻¹": [180, 240, 290]}]}], "own_wavenumber_of_Al#1_along_its_stiffest_axis": {"by_method_cm⁻¹": {"r²SCAN": 657, "HSE06": 661, "PBEsol": 633, "RPBE": 629}, "methods'_range_as_%_of_their_mean": 5.0}, "bonds_by_method_Å": {"mean from Al#1 to O#2 and O#3": {"r²SCAN": 1.686, "HSE06": 1.68, "PBEsol": 1.695, "RPBE": 1.699}}, "host_crystal": {"primitive_cell_Å": ["4.9192 0.0000 0.0000", "-2.4596 4.2602 0.0000", "0.0000 0.0000 5.4160"], "supercell_matrices": {"72 sites": [[-1, -2, -1], [1, 2, -1], [2, 0, -1]]}}, "run_times": ["r²SCAN relaxation, force constants and local modes, in VASP, in the small cell (72 atoms): 7,803 s on 16 vCPUs (AMD EPYC).", "HSE06 relaxation and displacements, in VASP, in the small cell (72 atoms): 3,794 s on 32 vCPUs (AMD EPYC).", "PBEsol relaxation and displacements, in VASP, in the small cell (72 atoms): 571 s on 16 vCPUs (AMD EPYC).", "RPBE relaxation and displacements, in VASP, in the small cell (72 atoms): 685 s on 16 vCPUs (AMD EPYC).", "r²SCAN single point at another spin, in VASP, in the small cell (72 atoms): 96 s on 16 vCPUs (Intel Xeon)."]}